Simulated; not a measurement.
{"series": "Thermal ALD from [CuCl]3 and AlI3 and then H2", "what_changes": "the film or its face", "about": "These values are gathered from the members' own records, and the series may have further members that aren't given here. A pair of members is compared in the methods that have both. The methods disagree on it if two put it in opposite orders, each by more than any stated margin, and it's otherwise too close to tell if one is within that margin. Signs are counted likewise. A percentage is null where the mean size is within the margin. Agreement between methods doesn't show that they're right.", "quantities": [{"quantity": "the lowest temperature at which the precursor by itself goes on depositing its metal, or a carbide, nitride, oxide or phosphide of it, in K", "methods_and_checks": ["Our own mean-field simulations of thermal ALD on one face of the film, every 25 °C from 50 to 650 °C, with rate constants from plane-wave DFT: rev-vdW-DF2's structures and vibrations, and each functional's single points. Doses are 10 Pa of the precursor for 2 s and 100 Pa of each co-reactant for 10 s. optB88-vdW is close kin to rev-vdW-DF2, and RPBE has no dispersion, which can give a molecule a false barrier to landing. The model has only the film's own surface and buries free carbon only where a quantity says so, so it can miss the decomposition that ends a real window. It assumes that by-products never return, so that an uphill cycle can run, that a dose of Si or B limits itself, and that just one layer of a compound film can react in a cycle, and mixes freely. It also assumes that H and a co-reactant's own species don't crowd the precursor's, though in DFT's layers they do. Many windows rest on that, so a note gives rev-vdW-DF2's value with shared crowding where it differs. Each cycle has its own list of steps, whose choice can change a carbon-bearing precursor's growth hundreds of times, and decide whether there is any. A full layer can jam, since a step's products need their whole size in it, which can give a false lack of growth. Growth can be very sensitive to those sizes: making one residue 7% smaller cut one cycle's a hundredfold, and giving fragments that differ only in H their own sizes, in place of one, moved some onsets by over 200 K, in several functionals alike. Growth counts as the film's where it's near its composition, the precursor doesn't go on depositing with its residues, and no one foreign solid stays favoured, with over one atom a nm² of its foreign elements on the face, through all the doses (in unlimited growth, the precursor's) of the last cycle, or of most of the last ones where they swing. One usually is after some dose, so a real film may be impure. Growth doesn't count as self-limited where a longer dose of the precursor, or of a co-reactant with Al or Zn, was found to raise the deposit steeply, to several layers. All four functionals put every checked deposition from a halide, a carbonyl or RuO4 too far uphill, by about half of its enthalpy's mean size, so a lack of growth, or etching, may be false even where they agree. This model missed our pass mark against published processes (70% of each outcome right, and temperatures within 50 K, better than guessing their median and 75% in order). So did an earlier version, whose cases guided its changes. It ran at its own doses, on flat faces, and is fitted to no case, but wasn't built blind to any. Growth counted, self-limited or not, at any temperature that the paper tried, unless one foreign solid stayed favoured. The figures are rev-vdW-DF2's. Its new cases are too few for a pass. Of 6 processes that grew the metal, it grew it in 3, but all of those are just old cases with one more dose. In 6 that grew an oxide or a nitride, it grew no metal, but nothing else either. For 7 precursors, its temperatures of decomposition were a mean 219 K from the published ones (42% of the absolute temperature; +162 K with its sign), or 120 K (23%; +40 K) if their carbon can become graphite, against 85 K for guessing their median. Many of the published ones are only upper bounds, and one is disputed. On the old cases, which are no test of the changes, it grew the metal in 19 of the 24 that did (RPBE in 4, and rev-vdW-DF2 in 2 if every adsorbate crowds every other), and wrongly in 3 of the 11 that didn't. It was off by 78 K (16%; +58 K) in 18 lowest reported temperatures of growth, against 47 K for guessing, and by 267 K (50%; +255 K) in 8 of decomposition, or 126 K (24%; +37 K) with graphite, against 86 K. Temperatures outside 50 to 650 °C count as those ends, and without graphite 9 of the 15 precursors didn't decompose below 650 °C. Most of the processes that grew the metal burn the ligands of Ru, Rh or Ir, and none confirms the model's growth from a chloride, or of a silicide or an aluminide. The model also missed our pass mark on published processes for Co, Cu, Ni, Pt, W and four nitrides, with no silicide or aluminide among them. They were listed beforehand, but the model was then changed after runs on closely related cycles, and a few weren't calculated. In rev-vdW-DF2 it grew the metal in 13 of 15 that did (7 if every adsorbate crowds every other, and 4 in RPBE), though two of those were only a Cu precursor's own decomposition. The count stayed at 13 until more of nitrogen's steps were added, which made it 14, but that came after these results had been seen, so the gain is no test. It grew the metal in just 2 of 12 more that had been set aside as poorer tests. It grew a conducting nitride in 2 of 10 that did, and only from 450 °C. Of 28 that gave an oxide, another nitride or nothing, it wrongly grew the conductor in 11 (4 with that crowding), and nothing in 14. With O₂ or O₃ as the only co-reactant, all 12 processes of Co, Cu, Ni and W really gave oxides, but it gave the metal in 7. It was off by a mean 122 K (23% of the absolute temperature; +89 K with its sign) in 11 lowest reported temperatures of growth, most of all on the nitrides, against 79 K for guessing their median. In 11 temperatures of decomposition, many only bounds and none on Cu or Ni, it was off by 264 K (51%; +264 K), or 135 K (26%; +84 K) with graphite, against 66 K. Those figures count as 650 °C the 2 that didn't grow below that, and the 7 that didn't decompose (1 with graphite)."], "members": [{"member": "η₂-CuAl(001)", "note": "None up to 923 K in RPBE. For this halide the functionals may err downhill. rev-vdW-DF2's enthalpy of 1/4 [CuCl]4(g) → Cu(s) + 1/2 Cl2(g) at 25 °C is 0.72 eV, 28% under ωB97M-V's 1.00 (which uses the metal's measured sublimation), and optB88-vdW's is near it. So their growth, above all by the precursor alone, may be false or begin too cold. Any metal from the precursor by itself grows at this compound face's rates, though it would soon cover the face, so such growth may be false. In rev-vdW-DF2 CuCl's dose is over 10,000 times its vapour pressure at 50 °C, so it would probably just condense there. The model doesn't let it, so any growth there may be false. Near or below the simulated amounts of Cl*, DFT's layers rebuild the face or react, so their saturation is unsure, and a real face may go on reacting.", "rev-vdW-DF2": 748.0, "r²SCAN+rVV10": 798.0, "optB88-vdW": 798.0}, {"member": "θ-CuAl₂(001)", "note": "None up to 923 K in RPBE. For this halide the functionals may err downhill. rev-vdW-DF2's enthalpy of 1/4 [CuCl]4(g) → Cu(s) + 1/2 Cl2(g) at 25 °C is 0.72 eV, 28% under ωB97M-V's 1.00 (which uses the metal's measured sublimation), and optB88-vdW's is near it. So their growth, above all by the precursor alone, may be false or begin too cold. Any metal from the precursor by itself grows at this compound face's rates, though it would soon cover the face, so such growth may be false. In rev-vdW-DF2 CuCl's dose is over 10,000 times its vapour pressure at 50 °C, so it would probably just condense there. The model doesn't let it, so any growth there may be false. Near or below the simulated amounts of Cu* and Cl*, DFT's layers rebuild the face or react, so their saturation is unsure, and a real face may go on reacting.", "rev-vdW-DF2": 748.0, "r²SCAN+rVV10": 798.0, "optB88-vdW": 798.0}, {"member": "θ-CuAl₂(101)", "note": "None up to 923 K in RPBE. For this halide the functionals may err downhill. rev-vdW-DF2's enthalpy of 1/4 [CuCl]4(g) → Cu(s) + 1/2 Cl2(g) at 25 °C is 0.72 eV, 28% under ωB97M-V's 1.00 (which uses the metal's measured sublimation), and optB88-vdW's is near it. So their growth, above all by the precursor alone, may be false or begin too cold. Any metal from the precursor by itself grows at this compound face's rates, though it would soon cover the face, so such growth may be false. In rev-vdW-DF2 CuCl's dose is over 10,000 times its vapour pressure at 50 °C, so it would probably just condense there. The model doesn't let it, so any growth there may be false. Near or below the simulated amounts of Cu* and Cl*, DFT's layers rebuild the face or react, so their saturation is unsure, and a real face may go on reacting.", "rev-vdW-DF2": 748.0, "r²SCAN+rVV10": 798.0, "optB88-vdW": 798.0}], "agreement": {"margin": 25.0, "all methods": {"on_each_member's_sign": {"agree": 3, "disagree": 0}, "on_each_pair's_order": {"agree": 0, "disagree": 0, "too_close_to_tell": 3}}, "r²SCAN+rVV10 against rev-vdW-DF2": {"on_each_member's_sign": {"agree": 3, "disagree": 0}, "on_each_pair's_order": {"agree": 0, "disagree": 0, "too_close_to_tell": 3}, "mean_difference": 50.0, "mean_absolute_difference_as_percent_of_the_mean_size": 6.7, "mean_absolute_difference_in_changes_between_members_as_percent_of_their_mean_size": null}, "optB88-vdW against rev-vdW-DF2": {"on_each_member's_sign": {"agree": 3, "disagree": 0}, "on_each_pair's_order": {"agree": 0, "disagree": 0, "too_close_to_tell": 3}, "mean_difference": 50.0, "mean_absolute_difference_as_percent_of_the_mean_size": 6.7, "mean_absolute_difference_in_changes_between_members_as_percent_of_their_mean_size": null}}}, {"quantity": "the width of the film's window of self-limited growth up to 400 °C, in K (25 for each temperature in it)", "methods_and_checks": ["Our own mean-field simulations of thermal ALD on one face of the film, every 25 °C from 50 to 650 °C, with rate constants from plane-wave DFT: rev-vdW-DF2's structures and vibrations, and each functional's single points. Doses are 10 Pa of the precursor for 2 s and 100 Pa of each co-reactant for 10 s. optB88-vdW is close kin to rev-vdW-DF2, and RPBE has no dispersion, which can give a molecule a false barrier to landing. The model has only the film's own surface and buries free carbon only where a quantity says so, so it can miss the decomposition that ends a real window. It assumes that by-products never return, so that an uphill cycle can run, that a dose of Si or B limits itself, and that just one layer of a compound film can react in a cycle, and mixes freely. It also assumes that H and a co-reactant's own species don't crowd the precursor's, though in DFT's layers they do. Many windows rest on that, so a note gives rev-vdW-DF2's value with shared crowding where it differs. Each cycle has its own list of steps, whose choice can change a carbon-bearing precursor's growth hundreds of times, and decide whether there is any. A full layer can jam, since a step's products need their whole size in it, which can give a false lack of growth. Growth can be very sensitive to those sizes: making one residue 7% smaller cut one cycle's a hundredfold, and giving fragments that differ only in H their own sizes, in place of one, moved some onsets by over 200 K, in several functionals alike. Growth counts as the film's where it's near its composition, the precursor doesn't go on depositing with its residues, and no one foreign solid stays favoured, with over one atom a nm² of its foreign elements on the face, through all the doses (in unlimited growth, the precursor's) of the last cycle, or of most of the last ones where they swing. One usually is after some dose, so a real film may be impure. Growth doesn't count as self-limited where a longer dose of the precursor, or of a co-reactant with Al or Zn, was found to raise the deposit steeply, to several layers. All four functionals put every checked deposition from a halide, a carbonyl or RuO4 too far uphill, by about half of its enthalpy's mean size, so a lack of growth, or etching, may be false even where they agree. This model missed our pass mark against published processes (70% of each outcome right, and temperatures within 50 K, better than guessing their median and 75% in order). So did an earlier version, whose cases guided its changes. It ran at its own doses, on flat faces, and is fitted to no case, but wasn't built blind to any. Growth counted, self-limited or not, at any temperature that the paper tried, unless one foreign solid stayed favoured. The figures are rev-vdW-DF2's. Its new cases are too few for a pass. Of 6 processes that grew the metal, it grew it in 3, but all of those are just old cases with one more dose. In 6 that grew an oxide or a nitride, it grew no metal, but nothing else either. For 7 precursors, its temperatures of decomposition were a mean 219 K from the published ones (42% of the absolute temperature; +162 K with its sign), or 120 K (23%; +40 K) if their carbon can become graphite, against 85 K for guessing their median. Many of the published ones are only upper bounds, and one is disputed. On the old cases, which are no test of the changes, it grew the metal in 19 of the 24 that did (RPBE in 4, and rev-vdW-DF2 in 2 if every adsorbate crowds every other), and wrongly in 3 of the 11 that didn't. It was off by 78 K (16%; +58 K) in 18 lowest reported temperatures of growth, against 47 K for guessing, and by 267 K (50%; +255 K) in 8 of decomposition, or 126 K (24%; +37 K) with graphite, against 86 K. Temperatures outside 50 to 650 °C count as those ends, and without graphite 9 of the 15 precursors didn't decompose below 650 °C. Most of the processes that grew the metal burn the ligands of Ru, Rh or Ir, and none confirms the model's growth from a chloride, or of a silicide or an aluminide. The model also missed our pass mark on published processes for Co, Cu, Ni, Pt, W and four nitrides, with no silicide or aluminide among them. They were listed beforehand, but the model was then changed after runs on closely related cycles, and a few weren't calculated. In rev-vdW-DF2 it grew the metal in 13 of 15 that did (7 if every adsorbate crowds every other, and 4 in RPBE), though two of those were only a Cu precursor's own decomposition. The count stayed at 13 until more of nitrogen's steps were added, which made it 14, but that came after these results had been seen, so the gain is no test. It grew the metal in just 2 of 12 more that had been set aside as poorer tests. It grew a conducting nitride in 2 of 10 that did, and only from 450 °C. Of 28 that gave an oxide, another nitride or nothing, it wrongly grew the conductor in 11 (4 with that crowding), and nothing in 14. With O₂ or O₃ as the only co-reactant, all 12 processes of Co, Cu, Ni and W really gave oxides, but it gave the metal in 7. It was off by a mean 122 K (23% of the absolute temperature; +89 K with its sign) in 11 lowest reported temperatures of growth, most of all on the nitrides, against 79 K for guessing their median. In 11 temperatures of decomposition, many only bounds and none on Cu or Ni, it was off by 264 K (51%; +264 K), or 135 K (26%; +84 K) with graphite, against 66 K. Those figures count as 650 °C the 2 that didn't grow below that, and the 7 that didn't decompose (1 with graphite)."], "members": [{"member": "η₂-CuAl(001)", "note": "For this halide the functionals may err downhill. rev-vdW-DF2's enthalpy of 1/4 [CuCl]4(g) → Cu(s) + 1/2 Cl2(g) at 25 °C is 0.72 eV, 28% under ωB97M-V's 1.00 (which uses the metal's measured sublimation), and optB88-vdW's is near it. So their growth, above all by the precursor alone, may be false or begin too cold. Any metal from the precursor by itself grows at this compound face's rates, though it would soon cover the face, so such growth may be false. In rev-vdW-DF2 CuCl's dose is over 10,000 times its vapour pressure at 50 °C, so it would probably just condense there. The model doesn't let it, so any growth there may be false. At 375 to 400 °C in RPBE the cycles don't settle, but swing, and their mean is given. Such swings need the model's uniform layer, and may not be real. Up to 400 °C the film is etched as CuI in only some functionals (375 to 400 °C in RPBE), so that may be their error. At 375 °C that gas's vapour pressure is about 1e-5 Pa in rev-vdW-DF2, 1e-8 Pa in r²SCAN+rVV10, 1e-5 Pa in optB88-vdW and 1e2 Pa in RPBE. Near or below the simulated amounts of Cl*, DFT's layers rebuild the face or react, so their saturation is unsure, and a real face may go on reacting.", "rev-vdW-DF2": 0.0, "r²SCAN+rVV10": 0.0, "optB88-vdW": 0.0, "RPBE": 0.0}, {"member": "θ-CuAl₂(001)", "note": "For this halide the functionals may err downhill. rev-vdW-DF2's enthalpy of 1/4 [CuCl]4(g) → Cu(s) + 1/2 Cl2(g) at 25 °C is 0.72 eV, 28% under ωB97M-V's 1.00 (which uses the metal's measured sublimation), and optB88-vdW's is near it. So their growth, above all by the precursor alone, may be false or begin too cold. Any metal from the precursor by itself grows at this compound face's rates, though it would soon cover the face, so such growth may be false. In rev-vdW-DF2 CuCl's dose is over 10,000 times its vapour pressure at 50 °C, so it would probably just condense there. The model doesn't let it, so any growth there may be false. At 375 to 400 °C in RPBE the cycles don't settle, but swing, and their mean is given. Such swings need the model's uniform layer, and may not be real. Up to 400 °C the film is etched as CuI in only some functionals (400 °C in RPBE), so that may be their error. At 400 °C that gas's vapour pressure is about 1e-4 Pa in rev-vdW-DF2, 1e-7 Pa in r²SCAN+rVV10, 1e-4 Pa in optB88-vdW and 1e2 Pa in RPBE. Near or below the simulated amounts of Cu*, Cl* and I*, DFT's layers rebuild the face or react, so their saturation is unsure, and a real face may go on reacting.", "rev-vdW-DF2": 0.0, "r²SCAN+rVV10": 0.0, "optB88-vdW": 0.0, "RPBE": 0.0}, {"member": "θ-CuAl₂(101)", "note": "For this halide the functionals may err downhill. rev-vdW-DF2's enthalpy of 1/4 [CuCl]4(g) → Cu(s) + 1/2 Cl2(g) at 25 °C is 0.72 eV, 28% under ωB97M-V's 1.00 (which uses the metal's measured sublimation), and optB88-vdW's is near it. So their growth, above all by the precursor alone, may be false or begin too cold. Any metal from the precursor by itself grows at this compound face's rates, though it would soon cover the face, so such growth may be false. In rev-vdW-DF2 CuCl's dose is over 10,000 times its vapour pressure at 50 °C, so it would probably just condense there. The model doesn't let it, so any growth there may be false. At 375 to 400 °C in RPBE the cycles don't settle, but swing, and their mean is given. Such swings need the model's uniform layer, and may not be real. Up to 400 °C the film is etched as CuI in only some functionals (400 °C in RPBE), so that may be their error. At 400 °C that gas's vapour pressure is about 1e-4 Pa in rev-vdW-DF2, 1e-7 Pa in r²SCAN+rVV10, 1e-4 Pa in optB88-vdW and 1e2 Pa in RPBE. Near or below the simulated amounts of Cu*, Cl* and I*, DFT's layers rebuild the face or react, so their saturation is unsure, and a real face may go on reacting.", "rev-vdW-DF2": 0.0, "r²SCAN+rVV10": 0.0, "optB88-vdW": 0.0, "RPBE": 0.0}], "agreement": {"margin": 25.0, "all methods but RPBE": {"on_each_member's_sign": {"agree": 0, "disagree": 0, "too_close_to_tell": 3}, "on_each_pair's_order": {"agree": 0, "disagree": 0, "too_close_to_tell": 3}}, "all methods": {"on_each_member's_sign": {"agree": 0, "disagree": 0, "too_close_to_tell": 3}, "on_each_pair's_order": {"agree": 0, "disagree": 0, "too_close_to_tell": 3}}, "r²SCAN+rVV10 against rev-vdW-DF2": {"on_each_member's_sign": {"agree": 0, "disagree": 0, "too_close_to_tell": 3}, "on_each_pair's_order": {"agree": 0, "disagree": 0, "too_close_to_tell": 3}, "mean_difference": 0.0, "mean_absolute_difference_as_percent_of_the_mean_size": null, "mean_absolute_difference_in_changes_between_members_as_percent_of_their_mean_size": null}, "optB88-vdW against rev-vdW-DF2": {"on_each_member's_sign": {"agree": 0, "disagree": 0, "too_close_to_tell": 3}, "on_each_pair's_order": {"agree": 0, "disagree": 0, "too_close_to_tell": 3}, "mean_difference": 0.0, "mean_absolute_difference_as_percent_of_the_mean_size": null, "mean_absolute_difference_in_changes_between_members_as_percent_of_their_mean_size": null}, "RPBE against rev-vdW-DF2": {"on_each_member's_sign": {"agree": 0, "disagree": 0, "too_close_to_tell": 3}, "on_each_pair's_order": {"agree": 0, "disagree": 0, "too_close_to_tell": 3}, "mean_difference": 0.0, "mean_absolute_difference_as_percent_of_the_mean_size": null, "mean_absolute_difference_in_changes_between_members_as_percent_of_their_mean_size": null}}}]}